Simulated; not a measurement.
{"title": "Native point defects in NiSi", "crystal": {"formula": "NiSi", "structure": "MnP type", "space group": "Pnma (62)", "r²SCAN conventional cell's edges in Å, and its angles": [5.111, 3.344, 5.57, 90.0, 90.0, 90.0]}, "method": "Plane-wave PAW DFT in our DFT code, in a periodic cell of 96 sites, at the perfect crystal's lattice at 0 K, with no spin–orbit coupling or zero-point energy. The learned potential PET-MAD proposed the starting structures, and gives none of the values. Structures and vibrations are r²SCAN's, without spin, with 0.25 eV of Gaussian smearing and k-points about 0.22 Å⁻¹ apart. Energies are single points on an interpolated mesh that is three times as fine, extrapolated from 0.15 eV of smearing to none, each with a search for lower electronic and magnetic states at 0.32 Å⁻¹. PBEsol and RPBE take those structures, scaled to their own volumes of the crystal. The smooth cutoff's middle is 480 eV in r²SCAN and 360 eV in the others. Each energy is corrected to zero pressure, by r²SCAN's stress and bulk modulus. The vibrations of 1 higher form were run separately, in 8 minutes on an H100, and aren't among its listed runs.", "lab_check": "This method missed its lab check. The main method differed from the measured values of 12 energies of vacancies' formation and migration by 12% on average; 5 elements' activation energies of self-diffusion by 3% on average; 5 elements' diffusion coefficients at high temperatures by a factor of 6.9 on average (all too low); 7 tracers' activation energies in compounds by 27% on average (5 too high); and 4 tracers' diffusion coefficients in compounds by a factor of 110 on average (all too low). Those are in Al, Co, Cu, Mo, MoSi2, Ni2Si, Ni3Al, NiAl, TiAl and W, and we found no firm value for Ru, Rh or Ir. Only the compounds' tracers were outside our limits. Compounds were taken as exactly stoichiometric, though a slight excess of one element can move their energies by more than these misses.", "our_tests": "In r²SCAN, in five or six crystals of high symmetry, cells of over twice the size moved 24 single defects' formation energies by 2% on average (0.13 eV at most), and 10 vacancies' barriers by 2% (0.08 eV). One of those cells' 9 searches for an interstitial missed its lowest form, by 0.2 eV. Denser k-points moved such energies by under 1% on average, and prefactors by up to threefold. A second search, on another potential, repeated 20 of 20 defects' barriers, and VASP's single points differed on 13 by under 1% on average (0.04 eV at most). A search can still miss a lower form or route. ", "about": "Defects are dilute and in equilibrium, which a real film may be far from at 400 °C or less. All methods take their entropies from r²SCAN's classical harmonic vibrations, with any under 1.0 THz raised to that, and with an even thermal expansion to first order. Electrons' and spins' entropies are left out. A compound's formation energies are effective ones: the slope of the Arrhenius plot of a defect's number at 300 °C, at a fixed composition, which is about zero for the defect that holds an excess. An excess of either element is held in solution, though a real crystal may shed it as another phase. Lengths are in Å, volumes in Å³, charges in e and moments in μB. Bader charges are rough, and are left out where the program found their basins unstable.", "search": "Each unlike site's vacancy or antisite was shaken, and an extra atom was tried in the holes and as dumbbells. DFT relaxed the lowest few of each. A compound's vacancy may fall lower by taking in an atom of the other element, which isn't sought here.", "supercell": [[0.0, 0.0, -11.1402], [0.0, 10.0322, -5.5701], [10.2218, 0.0, 5.5701]], "perfect crystal, in r²SCAN": {"Si": {"mean Bader charge": 0.53, "mean Bader volume": 11.7}, "Ni": {"mean Bader charge": -0.53, "mean Bader volume": 12.1}}, "sets of far-apart defects that keep the composition, eV": {"the vacancies of one formula unit": {"r²SCAN": 2.73, "PBEsol": 2.89, "RPBE": 2.49}, "one antisite of each kind": {"r²SCAN": 4.19, "PBEsol": 4.12, "RPBE": 3.74}, "Ni's vacancy and interstitial": {"r²SCAN": 2.68, "PBEsol": 2.63, "RPBE": 2.45}, "Si's vacancy and interstitial": {"r²SCAN": 5.02, "PBEsol": 5.19, "RPBE": 4.55}}, "defects": [{"defect": "Ni vacancy", "stoichiometric": {"effective formation energy, eV": {"r²SCAN": 1.34, "PBEsol": 1.31, "RPBE": 1.22}, "log10 of its share of the sites at 400 °C": {"r²SCAN": -9.1, "PBEsol": -8.9, "RPBE": -8.3}}, "0.2 at.% more Ni": {"effective formation energy, eV": {"r²SCAN": 2.22, "PBEsol": 2.18, "RPBE": 2.01}, "log10 of its share of the sites at 400 °C": {"r²SCAN": -14.5, "PBEsol": -14.2, "RPBE": -12.9}}, "0.2 at.% more Si": {"effective formation energy, eV": {"r²SCAN": 0.11, "PBEsol": 0.1, "RPBE": 0.12}, "log10 of its share of the sites at 400 °C": {"r²SCAN": -2.9, "PBEsol": -2.8, "RPBE": -3.0}}, "r²SCAN relaxation volume": -4.0, "in r²SCAN": {"parts": [{"part": "Ni vacancy", "neighbours": {"Si": "1 at 2.09, 2 at 2.20, 1 at 2.24, 2 at 2.34", "Ni": "2 at 2.67, 2 at 2.72"}, "neighbours in the perfect cell": {"Si": "1 at 2.26, 2 at 2.31, 1 at 2.36, 2 at 2.39", "Ni": "2 at 2.64, 2 at 2.69"}, "neighbours' mean Bader charges": {"Si": 0.47, "Ni": -0.64}}]}, "structure": {"elements, in order": "Si48Ni47", "positions": [[0.9017, 0.8359, -5.0768], [1.607, 2.4797, -2.2809], [4.2125, 2.5153, -0.4568], [3.452, 0.8361, -3.2386], [0.8925, 0.836, -10.7979], [1.638, 2.5026, -7.902], [4.1781, 2.5131, -6.0295], [3.4675, 0.836, -8.8171], [0.9087, 4.1814, -10.6577], [1.6236, 5.8702, -7.8873], [4.2011, 5.8491, -6.0313], [3.4689, 4.1774, -8.8265], [0.911, 4.1937, -5.1276], [1.6236, 5.834, -13.4573], [4.201, 5.8551, -11.6014], [3.4563, 4.1752, -3.2322], [0.9112, 7.5105, -10.6977], [1.607, 9.2244, -7.851], [4.2126, 9.1888, -6.0268], [3.4564, 7.529, -8.8023], [0.9086, 7.5228, -5.0876], [1.638, 9.2016, -13.4722], [4.1782, 9.1911, -11.5996], [3.4688, 7.5268, -3.2564], [6.0037, 0.8361, -5.0975], [6.7526, 2.5075, -2.324], [9.3115, 2.5138, -0.468], [8.5789, 0.836, -3.2332], [6.0381, 0.836, 0.4758], [6.7594, 2.5031, -7.8933], [9.3144, 2.3956, -6.0796], [8.7182, 0.8359, 2.4239], [6.0256, 4.1717, -5.1054], [6.7573, 5.8544, -2.3237], [9.3123, 5.8725, -0.4766], [8.595, 4.1648, -3.2763], [6.0453, 4.1729, 0.4657], [6.7574, 5.8497, -7.8938], [9.3123, 5.8318, -6.0467], [8.5748, 4.1687, 2.3242], [6.0256, 7.5325, -10.6754], [6.7526, 9.1967, -7.8942], [9.3116, 9.1903, -6.0381], [8.5949, 7.5395, -8.8464], [6.0453, 7.5313, -5.1044], [6.7593, 9.2011, -2.3232], [9.3143, 9.3085, -0.5095], [8.5746, 7.5354, -3.2459], [2.5005, 2.5088, -4.5047], [5.0606, 2.5086, -3.831], [2.6235, 0.836, -1.0619], [0.0437, 0.836, -7.2921], [2.5157, 2.4998, -10.0948], [5.0767, 2.5084, -9.4038], [2.5852, 0.836, -6.6137], [0.0369, 4.1853, -7.3134], [2.518, 5.8556, -10.085], [5.0738, 5.8535, -9.4092], [2.5882, 4.1876, -6.6356], [0.0291, 4.1103, -12.8529], [2.518, 5.8486, -4.515], [5.0738, 5.8507, -3.8392], [2.5943, 4.186, -1.0412], [0.0291, 7.5939, -7.283], [2.5005, 9.1955, -10.0748], [5.0606, 9.1956, -9.4011], [2.5942, 7.5181, -6.6114], [0.037, 7.5189, -12.8835], [2.5157, 9.2044, -4.5247], [5.0765, 9.1958, -3.8337], [2.5882, 7.5167, -12.2057], [5.1502, 0.836, -1.7254], [7.6325, 2.4935, -4.5279], [10.1876, 2.4818, -3.8509], [7.7106, 0.836, -1.0479], [5.1451, 0.836, -7.2959], [7.647, 2.4758, 1.0681], [10.1853, 2.5381, 1.7192], [7.6834, 0.836, -6.6268], [5.1555, 4.1842, -1.7323], [7.6303, 5.8496, -4.5187], [10.1765, 5.8726, -3.8345], [7.7152, 4.1821, -1.0659], [5.1482, 4.1762, -7.3031], [7.6304, 5.8546, -10.0888], [10.1764, 5.8316, 1.7357], [7.7051, 4.1784, -6.6201], [5.1556, 7.52, -7.3024], [7.6324, 9.2106, -10.098], [10.1876, 9.2224, -9.4211], [7.7151, 7.5221, -6.636], [5.1481, 7.528, -1.733], [7.647, 9.2284, -4.502], [10.1853, 9.166, -3.8509], [7.7051, 7.5258, -1.05]]}}, {"defect": "Si vacancy", "stoichiometric": {"effective formation energy, eV": {"r²SCAN": 1.39, "PBEsol": 1.57, "RPBE": 1.26}, "log10 of its share of the sites at 400 °C": {"r²SCAN": -10.9, "PBEsol": -12.2, "RPBE": -9.9}}, "0.2 at.% more Ni": {"effective formation energy, eV": {"r²SCAN": 0.51, "PBEsol": 0.71, "RPBE": 0.48}, "log10 of its share of the sites at 400 °C": {"r²SCAN": -5.5, "PBEsol": -7.0, "RPBE": -5.2}}, "0.2 at.% more Si": {"effective formation energy, eV": {"r²SCAN": 2.63, "PBEsol": 2.79, "RPBE": 2.36}, "log10 of its share of the sites at 400 °C": {"r²SCAN": -17.1, "PBEsol": -18.3, "RPBE": -15.2}}, "r²SCAN relaxation volume": -4.8, "in r²SCAN": {"parts": [{"part": "Si vacancy", "neighbours": {"Ni": "1 at 2.26, 2 at 2.36, 3 at 2.43", "Si": "2 at 2.53"}, "neighbours in the perfect cell": {"Ni": "1 at 2.26, 2 at 2.31, 1 at 2.36, 2 at 2.39", "Si": "2 at 2.65"}, "neighbours' mean Bader charges": {"Ni": -0.51, "Si": 0.53}}]}, "structure": {"elements, in order": "Si47Ni48", "positions": [[1.6277, 2.5025, -2.3616], [4.1843, 2.4955, -0.4629], [3.4153, 0.836, -3.3249], [0.9096, 0.836, -10.6776], [1.6054, 2.478, -7.8495], [4.1769, 2.4847, -6.0272], [3.4574, 0.836, -8.784], [0.9181, 4.1951, -10.6688], [1.6477, 5.8516, -7.889], [4.1935, 5.8528, -6.0391], [3.4599, 4.176, -8.8175], [0.9049, 4.1289, -5.0989], [1.6478, 5.8526, -13.4592], [4.1935, 5.8513, -11.6092], [3.4787, 4.1755, -3.2438], [0.905, 7.5753, -10.6689], [1.6277, 9.2017, -7.9316], [4.1843, 9.2087, -6.033], [3.4787, 7.5287, -8.8138], [0.9182, 7.5092, -5.0987], [1.6054, 9.2262, -13.4195], [4.1769, 9.2195, -11.5972], [3.4599, 7.5282, -3.2473], [6.0394, 0.836, -5.1097], [6.7568, 2.4956, -2.3244], [9.3968, 2.4461, -0.4287], [8.5855, 0.836, -3.2687], [6.0283, 0.836, 0.4438], [6.7604, 2.5012, -7.9014], [9.3174, 2.5197, -6.0441], [8.6115, 0.836, 2.3002], [6.0171, 4.1747, -5.11], [6.7528, 5.8419, -2.3099], [9.3067, 5.8331, -0.4471], [8.5837, 4.1843, -3.2477], [6.0336, 4.1681, 0.4615], [6.7528, 5.8622, -7.88], [9.3067, 5.8711, -6.0172], [8.5908, 4.1764, 2.3251], [6.017, 7.5295, -10.68], [6.7568, 9.2086, -7.8945], [9.3968, 9.2579, -5.9987], [8.5837, 7.5199, -8.8179], [6.0335, 7.536, -5.1086], [6.7604, 9.2029, -2.3313], [9.3173, 9.1844, -0.4739], [8.5906, 7.5278, -3.245], [0.0442, 0.836, -1.7377], [2.5218, 2.5624, -4.508], [5.083, 2.5028, -3.8384], [2.5835, 0.8361, -1.0632], [0.0107, 0.8361, -7.3552], [2.5101, 2.5008, -10.0741], [5.0692, 2.5011, -9.4093], [2.5827, 0.836, -6.6261], [0.0371, 4.1909, -7.3057], [2.5182, 5.8671, -10.0849], [5.0759, 5.8459, -9.4094], [2.5886, 4.1687, -6.6269], [0.0419, 4.2124, -12.8483], [2.5182, 5.8373, -4.5148], [5.076, 5.8582, -3.8394], [2.5919, 4.1715, -1.0522], [0.0419, 7.4918, -7.2782], [2.5218, 9.1421, -10.078], [5.083, 9.2014, -9.4084], [2.592, 7.5328, -6.6224], [0.037, 7.5134, -12.8758], [2.51, 9.2034, -4.504], [5.0691, 9.203, -3.8392], [2.5886, 7.5354, -12.197], [5.1216, 0.836, -1.7593], [7.6348, 2.5157, -4.5257], [10.1848, 2.5234, -3.853], [7.7248, 0.836, -1.0586], [5.1684, 0.836, -7.305], [7.6371, 2.503, 1.0439], [10.1318, 2.5341, 1.7623], [7.7189, 0.8359, -6.6289], [5.1519, 4.1722, -1.7283], [7.6222, 5.8582, -4.5126], [10.1837, 5.8736, -3.8351], [7.7228, 4.1495, -1.0514], [5.1484, 4.1701, -7.3028], [7.6222, 5.846, -10.0826], [10.1838, 5.8307, 1.7351], [7.7046, 4.1818, -6.6238], [5.1519, 7.532, -7.2985], [7.6347, 9.1885, -10.0957], [10.1849, 9.1809, -9.4231], [7.7226, 7.5547, -6.6215], [5.1484, 7.5341, -1.7326], [7.637, 9.2012, -4.5261], [10.1317, 9.17, -3.8079], [7.7045, 7.5224, -1.0536]]}}, {"defect": "Ni on Si's site", "stoichiometric": {"effective formation energy, eV": {"r²SCAN": 1.76, "PBEsol": 1.72, "RPBE": 1.56}, "log10 of its share of the sites at 400 °C": {"r²SCAN": -13.5, "PBEsol": -13.2, "RPBE": -12.0}}, "0.2 at.% more Ni": {"effective formation energy, eV": {"r²SCAN": -0.01, "PBEsol": -0.01, "RPBE": -0.01}, "log10 of its share of the sites at 400 °C": {"r²SCAN": -2.7, "PBEsol": -2.7, "RPBE": -2.7}}, "0.2 at.% more Si": {"effective formation energy, eV": {"r²SCAN": 4.22, "PBEsol": 4.16, "RPBE": 3.77}, "log10 of its share of the sites at 400 °C": {"r²SCAN": -26.0, "PBEsol": -25.4, "RPBE": -22.6}}, "r²SCAN relaxation volume": -1.8, "in r²SCAN": {"parts": [{"part": "Ni on Si's site", "neighbours": {"Si": "2 at 2.38, 1 at 2.92", "Ni": "2 at 2.41, 1 at 2.43, 1 at 2.46, 2 at 2.54"}, "Bader charge": -0.09, "Bader volume": 11.9}]}, "structure": {"elements, in order": "Si47Ni49", "positions": [[1.6357, 2.5162, -2.3576], [4.1868, 2.4978, -0.4705], [3.3971, 0.836, -3.3343], [0.9177, 0.836, -10.6794], [1.628, 2.4856, -7.8679], [4.1895, 2.4989, -6.0365], [3.4666, 0.836, -8.8073], [0.9124, 4.1963, -10.6746], [1.6425, 5.8448, -7.887], [4.201, 5.8558, -6.0338], [3.4697, 4.1756, -8.8191], [0.915, 4.1594, -5.1031], [1.6425, 5.8594, -13.4571], [4.2011, 5.8484, -11.6038], [3.4789, 4.1853, -3.2403], [0.915, 7.5447, -10.6732], [1.6356, 9.188, -7.9277], [4.1868, 9.2064, -6.0405], [3.479, 7.5189, -8.8104], [0.9124, 7.5079, -5.1045], [1.628, 9.2186, -13.438], [4.1895, 9.2052, -11.6066], [3.4697, 7.5286, -3.2489], [6.037, 0.836, -5.115], [6.7505, 2.4908, -2.3277], [9.4337, 2.3997, -0.3764], [8.5739, 0.836, -3.2759], [6.0325, 0.836, 0.4419], [6.7631, 2.497, -7.9047], [9.3153, 2.5165, -6.0468], [8.6563, 0.836, 2.2596], [6.0135, 4.175, -5.1062], [6.7537, 5.8284, -2.2993], [9.2984, 5.8256, -0.4522], [8.5878, 4.171, -3.2396], [6.035, 4.1729, 0.4629], [6.7537, 5.8758, -7.8693], [9.2984, 5.8787, -6.0224], [8.548, 4.2113, 2.3487], [6.0136, 7.5293, -10.6763], [6.7504, 9.2134, -7.8978], [9.4338, 9.3044, -5.9464], [8.5877, 7.5332, -8.8098], [6.035, 7.5313, -5.1072], [6.7631, 9.2072, -2.3346], [9.3153, 9.1877, -0.4767], [8.548, 7.4929, -3.2214], [0.043, 0.836, -1.7334], [2.5339, 2.5776, -4.5177], [5.0781, 2.4994, -3.843], [2.5815, 0.8359, -1.0771], [0.024, 0.8361, -7.4073], [2.5165, 2.5085, -10.0881], [5.0717, 2.5006, -9.415], [2.6192, 0.836, -6.6431], [0.0382, 4.1591, -7.29], [2.5194, 5.8554, -10.0852], [5.0767, 5.8495, -9.4053], [2.5964, 4.1796, -6.6318], [0.0328, 4.2241, -12.8414], [2.5195, 5.849, -4.5151], [5.0767, 5.8548, -3.8353], [2.5947, 4.1824, -1.0507], [0.0328, 7.4801, -7.2713], [2.5338, 9.1266, -10.0878], [5.078, 9.2048, -9.4131], [2.5948, 7.522, -6.6208], [0.0381, 7.5452, -12.8601], [2.5164, 9.1957, -4.518], [5.0717, 9.2036, -3.8448], [2.5964, 7.5244, -12.2019], [5.1125, 0.8359, -1.7628], [7.6292, 2.5152, -4.5294], [10.1894, 2.5215, -3.8555], [7.7164, 0.836, -1.0626], [5.17, 0.836, -7.3085], [7.6273, 2.5112, 1.0466], [10.1102, 2.6417, 1.8382], [7.7181, 0.836, -6.6335], [5.1537, 4.171, -1.7283], [7.6207, 5.8424, -4.5093], [10.1811, 5.8649, -3.8298], [7.7265, 4.1349, -1.047], [5.1543, 4.1792, -7.3045], [7.6207, 5.8618, -10.0793], [10.1811, 5.8394, 1.7403], [7.6981, 4.1821, -6.6157], [5.1537, 7.5333, -7.2984], [7.6292, 9.189, -10.0994], [10.1894, 9.1826, -9.4256], [7.7265, 7.5694, -6.617], [5.1544, 7.5249, -1.7343], [7.6273, 9.193, -4.5235], [10.1102, 9.0625, -3.732], [7.6981, 7.522, -1.0456], [0.7705, 0.8362, -5.0649]]}}, {"defect": "Si on Ni's site", "stoichiometric": {"effective formation energy, eV": {"r²SCAN": 2.43, "PBEsol": 2.4, "RPBE": 2.17}, "log10 of its share of the sites at 400 °C": {"r²SCAN": -15.3, "PBEsol": -15.1, "RPBE": -13.4}}, "0.2 at.% more Ni": {"effective formation energy, eV": {"r²SCAN": 4.2, "PBEsol": 4.13, "RPBE": 3.75}, "log10 of its share of the sites at 400 °C": {"r²SCAN": -26.1, "PBEsol": -25.6, "RPBE": -22.7}}, "0.2 at.% more Si": {"effective formation energy, eV": {"r²SCAN": -0.03, "PBEsol": -0.04, "RPBE": -0.03}, "log10 of its share of the sites at 400 °C": {"r²SCAN": -2.9, "PBEsol": -2.9, "RPBE": -2.8}}, "r²SCAN relaxation volume": 6.0, "in r²SCAN": {"parts": [{"part": "Si on Ni's site", "neighbours": {"Si": "3 at 2.39, 1 at 2.49, 2 at 2.53", "Ni": "1 at 2.53, 1 at 2.59, 2 at 2.72"}, "Bader charge": 0.16, "Bader volume": 12.8}]}, "structure": {"elements, in order": "Si49Ni47", "positions": [[0.9126, 0.8362, -5.1269], [1.7024, 2.6096, -2.373], [4.1858, 2.4991, -0.4714], [3.4621, 0.8361, -3.2527], [0.9474, 0.836, -10.5146], [1.6486, 2.5164, -7.8844], [4.2023, 2.5054, -6.0358], [3.4618, 0.8361, -8.8275], [0.9196, 4.1998, -10.6726], [1.645, 5.841, -7.8981], [4.2081, 5.8474, -6.0389], [3.4764, 4.1787, -8.8171], [0.9095, 4.19, -5.1205], [1.645, 5.8631, -13.468], [4.2081, 5.8569, -11.609], [3.4958, 4.1922, -3.2689], [0.9094, 7.5144, -10.6906], [1.7027, 9.0943, -7.9433], [4.1858, 9.2053, -6.0416], [3.496, 7.5121, -8.8391], [0.9195, 7.5044, -5.1024], [1.6485, 9.1879, -13.4545], [4.2023, 9.1989, -11.606], [3.4765, 7.5256, -3.247], [6.0305, 0.8361, -5.1291], [6.7478, 2.504, -2.3078], [9.3127, 2.5184, -0.4742], [8.5706, 0.8361, -3.2313], [6.018, 0.8361, 0.4568], [6.7517, 2.5085, -7.8924], [9.3128, 2.6015, -5.9565], [8.5095, 0.8358, 2.2342], [6.0201, 4.1749, -5.102], [6.7473, 5.8538, -2.3174], [9.3006, 5.8493, -0.4588], [8.5684, 4.1914, -3.2393], [6.0141, 4.1771, 0.462], [6.7473, 5.8504, -7.8874], [9.3008, 5.8549, -6.029], [8.5867, 4.1863, 2.3253], [6.02, 7.5294, -10.672], [6.7478, 9.2004, -7.8778], [9.3128, 9.186, -6.0443], [8.5684, 7.5128, -8.8093], [6.014, 7.5271, -5.1082], [6.7516, 9.1957, -2.3225], [9.3127, 9.1022, -0.3862], [8.5868, 7.5179, -3.2448], [0.0321, 0.8354, -1.6896], [2.5116, 2.5062, -4.5317], [5.0753, 2.4942, -3.8386], [2.4878, 0.8358, -1.095], [0.0398, 0.8362, -7.3037], [2.5116, 2.5222, -10.0962], [5.0691, 2.4996, -9.4111], [2.5985, 0.8361, -6.6287], [0.0366, 4.1913, -7.3052], [2.5242, 5.8487, -10.0911], [5.0734, 5.8476, -9.4106], [2.6, 4.1831, -6.6231], [0.0484, 4.2067, -12.875], [2.5242, 5.8557, -4.5209], [5.0734, 5.8566, -3.8405], [2.6051, 4.2046, -1.0476], [0.0485, 7.4973, -7.3049], [2.5116, 9.1982, -10.1019], [5.0753, 9.2102, -9.4087], [2.6051, 7.4996, -6.6177], [0.0366, 7.513, -12.8753], [2.5116, 9.1819, -4.526], [5.0689, 9.2047, -3.8411], [2.6001, 7.5212, -12.1931], [5.1386, 0.8361, -1.7319], [7.6183, 2.5015, -4.5032], [10.1737, 2.5354, -3.8016], [7.7078, 0.8361, -1.0404], [5.1462, 0.8361, -7.3093], [7.627, 2.535, 1.0418], [10.1911, 2.5054, 1.7313], [7.7367, 0.8359, -6.6599], [5.1516, 4.1744, -1.7314], [7.6186, 5.8528, -4.5136], [10.1808, 5.858, -3.838], [7.7008, 4.1833, -1.0495], [5.1554, 4.1739, -7.3018], [7.6185, 5.8515, -10.0837], [10.1808, 5.8463, 1.7322], [7.6995, 4.1785, -6.6221], [5.1516, 7.5299, -7.3015], [7.6182, 9.2027, -10.0732], [10.1737, 9.1689, -9.3717], [7.7008, 7.521, -6.6196], [5.1554, 7.5303, -1.7317], [7.6269, 9.169, -4.5285], [10.1912, 9.1991, -3.8386], [7.6994, 7.5257, -1.0522]]}}, {"defect": "Ni interstitial", "stoichiometric": {"effective formation energy, eV": {"r²SCAN": 1.34, "PBEsol": 1.31, "RPBE": 1.22}, "log10 of its share of the sites at 400 °C": {"r²SCAN": -9.1, "PBEsol": -8.9, "RPBE": -8.3}}, "0.2 at.% more Ni": {"effective formation energy, eV": {"r²SCAN": 0.46, "PBEsol": 0.45, "RPBE": 0.44}, "log10 of its share of the sites at 400 °C": {"r²SCAN": -3.8, "PBEsol": -3.7, "RPBE": -3.6}}, "0.2 at.% more Si": {"effective formation energy, eV": {"r²SCAN": 2.58, "PBEsol": 2.53, "RPBE": 2.33}, "log10 of its share of the sites at 400 °C": {"r²SCAN": -15.4, "PBEsol": -15.0, "RPBE": -13.5}}, "r²SCAN relaxation volume": 12.6, "in r²SCAN": {"parts": [{"part": "Ni interstitial", "neighbours": {"Si": "4 at 2.13", "Ni": "1 at 2.32, 2 at 2.41, 2 at 2.45, 1 at 2.48"}, "Bader charge": -1.22, "Bader volume": 11.7}]}, "structure": {"elements, in order": "Si48Ni49", "positions": [[0.9046, 0.8242, -5.1193], [1.697, 2.5075, -2.4948], [4.1983, 2.5077, -0.4556], [3.4851, 0.8246, -3.2715], [0.9723, 0.6615, -10.5672], [1.6372, 2.5082, -7.857], [4.2156, 2.5079, -6.0593], [3.4817, 0.8039, -8.7962], [0.9732, 4.3558, -10.5677], [1.6467, 5.8725, -7.8696], [4.2026, 5.8648, -6.0339], [3.4818, 4.2127, -8.7959], [0.9046, 4.1917, -5.1191], [1.6425, 5.8613, -13.4859], [4.2123, 5.849, -11.6004], [3.4855, 4.1912, -3.2714], [0.9101, 7.5349, -10.6837], [1.6425, 9.1864, -7.9161], [4.2119, 9.1992, -6.0302], [3.4792, 7.5479, -8.7967], [0.9102, 7.5131, -5.1133], [1.6467, 9.1759, -13.4398], [4.2024, 9.1833, -11.6042], [3.4789, 7.5006, -3.2269], [6.01, 0.8246, -5.0994], [6.7467, 2.508, -2.312], [9.2999, 2.508, -0.4929], [8.5879, 0.844, -3.2558], [6.0239, 0.8337, 0.4675], [6.7516, 2.5078, -7.883], [9.0864, 2.5076, -6.1563], [8.564, 0.8284, 2.3043], [6.0099, 4.1914, -5.0992], [6.7564, 5.8467, -2.3164], [9.2989, 5.858, -0.4709], [8.5878, 4.1723, -3.2555], [6.024, 4.1822, 0.4676], [6.7406, 5.875, -7.9052], [9.2995, 5.8569, -6.013], [8.5637, 4.1873, 2.3041], [6.0239, 7.5268, -10.6748], [6.7564, 9.2014, -7.8865], [9.299, 9.1903, -6.0413], [8.5599, 7.5099, -8.8108], [6.024, 7.5213, -5.1047], [6.7405, 9.1728, -2.3355], [9.2995, 9.191, -0.4426], [8.5598, 7.5384, -3.2407], [0.0015, 0.7426, -1.7918], [2.5339, 2.5081, -4.5718], [5.0802, 2.5078, -3.8488], [2.6326, 0.7795, -1.0747], [0.0407, 0.8185, -7.3096], [2.6143, 2.5085, -9.9734], [5.0854, 2.508, -9.4019], [2.6, 0.8217, -6.6118], [0.0407, 4.198, -7.3093], [2.55, 5.9027, -10.0635], [5.0738, 5.8623, -9.4074], [2.6, 4.1946, -6.6116], [0.0011, 4.2728, -12.9326], [2.5183, 5.8611, -4.5293], [5.0747, 5.8563, -3.8329], [2.6337, 4.236, -1.0749], [0.0323, 7.5353, -7.2978], [2.5182, 9.1868, -10.0997], [5.0746, 9.192, -9.4031], [2.6003, 7.5381, -6.6139], [0.0324, 7.5129, -12.8681], [2.5495, 9.1463, -4.4935], [5.0735, 9.1858, -3.8376], [2.6001, 7.51, -12.1843], [5.1535, 0.844, -1.7317], [7.6043, 2.5082, -4.5036], [10.1859, 2.5087, -3.8034], [7.7032, 0.8373, -1.0532], [5.1604, 0.8229, -7.2972], [7.6202, 2.5077, 1.0508], [10.1642, 2.5079, 1.6847], [7.6711, 0.7866, -6.6271], [5.154, 4.1717, -1.7316], [7.615, 5.8566, -4.5068], [10.1605, 5.909, -3.7956], [7.7034, 4.1788, -1.053], [5.1604, 4.1929, -7.297], [7.618, 5.8545, -10.0977], [10.1749, 5.8612, 1.718], [7.671, 4.2287, -6.6269], [5.1569, 7.5364, -7.2972], [7.6149, 9.1915, -10.0768], [10.1606, 9.1394, -9.3657], [7.7025, 7.5203, -6.6185], [5.1568, 7.5118, -1.7273], [7.6179, 9.1938, -4.5278], [10.1749, 9.1868, -3.8523], [7.7023, 7.5279, -1.0483], [0.9919, 2.5084, -0.4902]]}}, {"defect": "Si on Ni's site and Ni interstitial, which the Si interstitial can turn into", "stoichiometric": {"effective formation energy, eV": {"r²SCAN": 2.91, "PBEsol": 2.88, "RPBE": 2.59}, "log10 of its share of the sites at 400 °C": {"r²SCAN": -18.5, "PBEsol": -18.3, "RPBE": -16.1}}, "0.2 at.% more Ni": {"effective formation energy, eV": {"r²SCAN": 3.79, "PBEsol": 3.75, "RPBE": 3.37}, "log10 of its share of the sites at 400 °C": {"r²SCAN": -23.8, "PBEsol": -23.5, "RPBE": -20.7}}, "0.2 at.% more Si": {"effective formation energy, eV": {"r²SCAN": 1.67, "PBEsol": 1.66, "RPBE": 1.49}, "log10 of its share of the sites at 400 °C": {"r²SCAN": -12.2, "PBEsol": -12.2, "RPBE": -10.8}}, "r²SCAN relaxation volume": 18.0, "in r²SCAN": {"parts": [{"part": "Si on Ni's site", "neighbours": {"Ni": "1 at 2.18, 1 at 2.41, 1 at 2.62", "Si": "2 at 2.29, 1 at 2.40, 1 at 2.46, 2 at 2.78"}, "Bader charge": 0.25, "Bader volume": 12.2}, {"part": "Ni interstitial", "neighbours": {"Si": "2 at 2.15, 2 at 2.18, 1 at 2.29", "Ni": "2 at 2.41, 1 at 2.46, 2 at 2.55"}, "Bader charge": -1.16, "Bader volume": 11.7}], "the parts' distances from each other, from an antisite's lattice site": [1.82]}, "structure": {"elements, in order": "Si49Ni48", "positions": [[0.8363, 0.8363, -5.2607], [1.6225, 2.8106, -2.3477], [4.1786, 2.4945, -0.4651], [3.523, 0.8362, -3.2633], [1.0218, 0.8364, -10.3631], [1.6587, 2.5383, -7.8785], [4.2023, 2.4911, -6.0303], [3.4719, 0.8362, -8.8321], [0.9236, 4.2214, -10.6545], [1.6649, 5.8388, -7.9091], [4.2337, 5.8394, -6.0328], [3.5022, 4.1823, -8.8102], [0.9277, 4.2438, -5.1763], [1.6647, 5.8652, -13.4787], [4.2337, 5.8649, -11.603], [3.5068, 4.1802, -3.267], [0.9274, 7.4606, -10.7463], [1.6223, 8.8933, -7.9173], [4.1786, 9.2096, -6.035], [3.5067, 7.5243, -8.8372], [0.9235, 7.4825, -5.0837], [1.6587, 9.1665, -13.4484], [4.2017, 9.2134, -11.5999], [3.502, 7.5222, -3.24], [6.0495, 0.8358, -5.1318], [6.7448, 2.506, -2.3033], [9.2923, 2.5469, -0.5321], [8.5588, 0.8361, -3.2621], [6.0236, 0.836, 0.4547], [6.7741, 2.4933, -7.8958], [9.3064, 2.7001, -5.9138], [8.6903, 0.8359, 2.2397], [6.0103, 4.1712, -5.096], [6.732, 5.8554, -2.3097], [9.2722, 5.8274, -0.4327], [8.5479, 4.212, -3.2313], [6.0161, 4.162, 0.4759], [6.7321, 5.8489, -7.8798], [9.2724, 5.8764, -6.0035], [8.5471, 4.1884, 2.3259], [6.0102, 7.5332, -10.6661], [6.7449, 9.1982, -7.8734], [9.2923, 9.1576, -6.1022], [8.5482, 7.4924, -8.8014], [6.016, 7.5423, -5.0943], [6.7741, 9.2108, -2.3257], [9.3065, 9.0031, -0.3435], [8.5473, 7.5156, -3.2439], [-0.062, 0.8352, -1.3592], [2.5101, 2.5148, -4.5446], [5.0722, 2.4915, -3.8326], [2.5311, 0.8352, -1.0137], [0.0255, 0.8363, -7.3569], [2.5217, 2.5558, -10.0774], [5.0845, 2.4872, -9.4044], [2.5967, 0.8366, -6.65], [0.0357, 4.2343, -7.3337], [2.5437, 5.8456, -10.0862], [5.0718, 5.8513, -9.4061], [2.6227, 4.1954, -6.6274], [0.0116, 4.2738, -12.8645], [2.5437, 5.8588, -4.5159], [5.0717, 5.8531, -3.836], [2.6329, 4.2363, -1.0075], [0.0116, 7.429, -7.2941], [2.5091, 9.1901, -10.1141], [5.0722, 9.2127, -9.4024], [2.6328, 7.4674, -6.5774], [0.0359, 7.4704, -12.9037], [2.5215, 9.1485, -4.507], [5.0844, 9.2171, -3.8343], [2.6226, 7.5091, -12.1973], [5.1349, 0.836, -1.7225], [7.6045, 2.5188, -4.4917], [10.1716, 2.5751, -3.7675], [7.7013, 0.8361, -1.058], [5.1686, 0.836, -7.3097], [7.6309, 2.4941, 1.0445], [10.1363, 2.671, 1.6156], [7.7623, 0.8358, -6.6636], [5.1561, 4.1719, -1.7204], [7.5925, 5.8563, -4.5077], [10.1747, 5.8697, -3.8337], [7.6845, 4.1871, -1.0482], [5.1645, 4.1575, -7.293], [7.5924, 5.8481, -10.0776], [10.1747, 5.834, 1.7369], [7.6793, 4.1833, -6.6186], [5.156, 7.5324, -7.2905], [7.6047, 9.1854, -10.0619], [10.1716, 9.13, -9.3375], [7.6847, 7.5172, -6.6183], [5.1643, 7.547, -1.7228], [7.6309, 9.2097, -4.5256], [10.1361, 9.0333, -3.9541], [7.6792, 7.5209, -1.0483], [1.2361, 0.8358, -3.1087]]}}, {"defect": "Si interstitial", "stoichiometric": {"effective formation energy, eV": {"r²SCAN": 3.62, "PBEsol": 3.62, "RPBE": 3.28}, "log10 of its share of the sites at 400 °C": {"r²SCAN": -22.9, "PBEsol": -22.8, "RPBE": -20.4}}, "0.2 at.% more Ni": {"effective formation energy, eV": {"r²SCAN": 4.5, "PBEsol": 4.48, "RPBE": 4.07}, "log10 of its share of the sites at 400 °C": {"r²SCAN": -28.3, "PBEsol": -28.1, "RPBE": -25.0}}, "0.2 at.% more Si": {"effective formation energy, eV": {"r²SCAN": 2.39, "PBEsol": 2.4, "RPBE": 2.18}, "log10 of its share of the sites at 400 °C": {"r²SCAN": -16.7, "PBEsol": -16.8, "RPBE": -15.1}}, "r²SCAN relaxation volume": 16.9, "in r²SCAN": {"parts": [{"part": "Si interstitial", "neighbours": {"Ni": "1 at 2.24, 2 at 2.30, 2 at 2.34, 1 at 2.39", "Si": "4 at 2.27"}, "Bader charge": 0.21, "Bader volume": 9.9}]}}], "run_times": ["r²SCAN relaxation of the crystal, and its stresses in each functional, in our DFT code (8 atoms): 118 s on 16 vCPUs (AMD EPYC).", "r²SCAN relaxation in our DFT code, 11 runs (95 to 97 atoms): 9 to 13 s each on one H200.", "r²SCAN single point, with a search for lower electronic states, in our DFT code, 8 runs (95 to 97 atoms): 19 to 26 s each on one H200.", "PBEsol single point, with a search for lower electronic states, in our DFT code, 8 runs (95 to 97 atoms): 13 to 22 s each on one H200.", "RPBE single point, with a search for lower electronic states, in our DFT code, 8 runs (95 to 97 atoms): 12 to 18 s each on one H200.", "r²SCAN vibrations in our DFT code, 8 runs (95 to 97 atoms): 21 to 401 s each on one H200.", "search for forms on a learned potential, 6 runs (95 to 97 atoms): 29 to 165 s each on 16 vCPUs (AMD EPYC, Intel Xeon).", "r²SCAN single points on proposed structures in our DFT code, 6 runs (95 to 97 atoms): 8 to 15 s each on one H200."]}